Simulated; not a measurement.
{"series": "Pairs of a vacancy of Si with a defect on a site of O in orthorhombic Si2N2O, at the charge -2", "what_changes": "the partner", "about": "These values are gathered from the members' own records, and the series may have further members that aren't given here. A pair of members is compared in the methods that have both. The methods disagree on it if two put it in opposite orders, each by more than any stated margin, and it's otherwise too close to tell if one is within that margin. Signs are counted likewise. A percentage is null where the mean size is within the margin. Agreement between methods doesn't show that they're right.", "quantities": [{"quantity": "the relaxation volume with the Fermi level tied to the valence band's edge, in Å³", "methods_and_checks": ["Plane-wave PAW DFT, from supercells' stresses, with each method on its own lattice. Against measurements, and as a share of their mean size, HSE06 missed the volumes of 12 dopants in Si, Ge, GaAs and diamond by 20% on average, the pressure shifts of 16 levels in Si, Ge, GaAs and InP by 19%, and the traceless dipoles of 6 defects in Si and diamond by 26%, with every clear sign right. Most of those levels' shifts are largely the band's own. No other host was checked, and so no oxide or nitride."], "members": [{"member": "F on a site of O", "HSE06": 8.5, "DD-r²SCAN": 8.5, "r²SCAN": 8.9}, {"member": "a vacancy of O", "HSE06": 11.2, "DD-r²SCAN": 10.9, "r²SCAN": 11.9}], "agreement": {"margin": 0.7, "all methods": {"on_each_member's_sign": {"agree": 2, "disagree": 0}, "on_each_pair's_order": {"agree": 1, "disagree": 0}}, "DD-r²SCAN against HSE06": {"on_each_member's_sign": {"agree": 2, "disagree": 0}, "on_each_pair's_order": {"agree": 1, "disagree": 0}, "mean_difference": -0.15, "mean_absolute_difference_as_percent_of_the_mean_size": 1.5, "mean_absolute_difference_in_changes_between_members_as_percent_of_their_mean_size": 11.1}, "r²SCAN against HSE06": {"on_each_member's_sign": {"agree": 2, "disagree": 0}, "on_each_pair's_order": {"agree": 1, "disagree": 0}, "mean_difference": 0.55, "mean_absolute_difference_as_percent_of_the_mean_size": 5.6, "mean_absolute_difference_in_changes_between_members_as_percent_of_their_mean_size": 11.1}}}]}